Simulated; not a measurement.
{"material": "amorphous Ge₁₅Ga₈Te₇₇", "family": "chalcogenide glasses", "design": {"Ge": 15, "As": 0, "Sb": 0, "Si": 0, "Ga": 8, "chalcogens": {"Te": 100}}, "nominal_atomic_percent": {"Ge": 15, "Ga": 8, "Te": 77.0}, "method": "One small cell of this glass, which a learned potential quenched from the melt. r²SCAN-D3 in the DFT code relaxed the atoms without spin, in a cell whose volume the potential had set, and HSE06 was run on the result. A gap lies between a cell's highest filled and lowest empty levels at Γ. The gap without tail states leaves about four orbitals per hundred atoms out of each band. The formation energy is from the elements' crystals, with no correction. The quench is many orders of magnitude faster than any real melt's, and the glass has no hydrogen or pores, so a deposited film may be denser or lighter. This composition may crystallise or unmix when it is really melted. In tests r²SCAN-D3 lowered the potential's resting cells by 20 to 75 meV/atom, so the potential's structures are approximate.", "check_against_measurements": "None of these values has been checked against measurements.", "atoms_in_the_cell": {"Ga": 6, "Ge": 12, "Te": 61}, "shows_crystalline_order": false, "formation_energy_ev_per_atom": -0.001, "r2scan_gap_ev": 0.23, "r2scan_gap_without_tail_states_ev": 0.943, "hse06_gap_ev": 0.369, "hse06_gap_without_tail_states_ev": 1.283, "relaxation": {"converged": true, "steps": 22, "energy_change_ev": -2.78, "largest_force_left_ev_per_angstrom": 0.041}, "structure_from_the_learned_potential": {"cubic_cell_side_angstrom": 14.091, "positions_angstrom": {"Ga": [[14.033, 0.459, 0.436], [12.491, 12.015, 12.013], [8.632, 12.46, 11.841], [9.541, 1.592, 6.46], [8.278, 11.503, 1.398], [6.38, 12.976, 5.603]], "Ge": [[1.043, 2.794, 2.861], [2.94, 8.875, 2.641], [10.182, 4.213, 3.668], [5.163, 1.554, 12.525], [10.31, 11.769, 6.152], [7.586, 2.136, 12.326], [2.823, 1.967, 6.332], [13.807, 10.794, 6.4], [0.207, 6.312, 1.674], [0.341, 9.443, 9.957], [7.065, 5.415, 10.547], [4.911, 12.342, 10.548]], "Te": [[13.015, 6.63, 7.299], [7.147, 13.503, 9.962], [12.423, 0.5, 12.481], [0.141, 5.001, 3.92], [5.012, 12.593, 3.369], [0.962, 13.062, 3.757], [4.213, 10.11, 0.695], [13.675, 8.053, 12.061], [7.448, 3.175, 6.38], [0.336, 8.827, 2.309], [6.263, 10.644, 6.847], [5.397, 9.742, 10.619], [2.526, 8.606, 8.753], [10.305, 0.852, 8.85], [7.011, 6.903, 8.421], [10.242, 7.535, 10.245], [7.607, 9.7, 3.196], [1.374, 2.651, 0.26], [1.32, 12.405, 0.994], [13.097, 0.92, 2.959], [11.864, 10.404, 4.575], [11.522, 3.056, 5.591], [13.032, 3.974, 10.979], [5.836, 7.162, 4.964], [3.237, 10.314, 4.832], [8.861, 10.039, 7.456], [5.014, 0.638, 7.272], [0.66, 11.891, 10.702], [8.916, 13.618, 4.843], [3.253, 12.943, 8.632], [8.16, 3.12, 9.968], [4.945, 2.9, 0.683], [10.67, 5.501, 8.37], [9.001, 7.673, 1.967], [3.404, 8.956, 12.389], [0.984, 5.769, 11.225], [3.893, 2.803, 10.631], [7.64, 3.545, 3.653], [11.26, 3.492, 1.359], [13.984, 2.391, 8.765], [12.009, 10.36, 13.992], [12.126, 5.874, 0.237], [4.033, 6.502, 2.805], [2.428, 5.948, 0.333], [9.287, 0.416, 13.383], [4.784, 5.795, 7.13], [8.743, 6.371, 12.304], [7.685, 10.47, 13.182], [0.718, 0.444, 6.435], [4.604, 5.349, 11.4], [12.064, 12.981, 7.689], [1.947, 4.018, 7.749], [10.539, 11.339, 10.451], [10.856, 12.124, 1.67], [6.892, 13.733, 1.62], [12.363, 9.249, 8.237], [4.097, 13.292, 12.826], [1.516, 8.36, 6.149], [10.412, 6.774, 4.156], [7.461, 4.003, 0.151], [3.458, 2.499, 3.891]]}}, "structure_relaxed_by_dft": {"cubic_cell_side_angstrom": 14.091, "positions_angstrom": {"Ga": [[0.212, 0.45, 0.49], [12.667, 11.977, 12.165], [8.774, 12.036, 11.906], [9.461, 1.74, 6.428], [8.19, 11.294, 1.254], [6.312, 13.029, 5.612]], "Ge": [[1.163, 2.822, 2.84], [3.212, 8.839, 2.743], [10.102, 4.272, 3.58], [4.967, 1.667, 12.437], [10.213, 11.858, 6.15], [7.428, 1.433, 12.0], [3.043, 2.045, 6.23], [13.613, 10.624, 6.292], [0.302, 6.457, 1.718], [0.441, 9.417, 9.818], [7.075, 5.332, 10.648], [4.71, 12.467, 10.692]], "Te": [[12.794, 6.713, 7.233], [7.145, 13.329, 10.237], [12.634, 0.443, 12.613], [0.245, 5.021, 3.887], [4.916, 12.721, 3.418], [0.96, 12.746, 3.68], [4.69, 10.062, 0.867], [14.047, 7.945, 11.942], [7.323, 3.23, 6.247], [0.515, 8.941, 2.531], [6.279, 10.631, 6.623], [4.81, 9.863, 10.795], [2.44, 8.63, 8.363], [10.34, 0.846, 8.716], [7.454, 7.138, 8.792], [10.015, 7.661, 10.502], [7.339, 9.677, 3.114], [1.491, 2.756, 0.264], [1.364, 12.212, 0.947], [13.368, 0.865, 3.004], [11.542, 10.209, 4.609], [11.438, 3.185, 5.527], [12.298, 4.113, 10.833], [6.117, 6.955, 5.21], [3.319, 10.672, 4.683], [8.678, 10.688, 7.936], [5.265, 0.809, 7.355], [0.86, 11.69, 10.915], [8.82, 13.683, 4.84], [3.282, 13.279, 8.637], [7.887, 2.976, 9.87], [4.941, 3.201, 0.442], [10.746, 5.486, 8.865], [9.158, 7.88, 1.939], [3.356, 8.649, 12.994], [0.54, 5.47, 10.894], [3.68, 2.844, 10.481], [7.651, 3.318, 3.437], [11.37, 3.669, 1.297], [14.046, 2.376, 8.341], [11.932, 10.265, 14.038], [12.072, 6.138, 0.395], [4.249, 6.456, 3.272], [2.527, 6.124, 0.435], [9.339, 0.072, 13.561], [4.937, 6.268, 7.617], [8.605, 5.956, 12.679], [7.804, 9.972, 13.101], [0.899, 0.583, 6.373], [4.485, 5.37, 11.157], [12.083, 13.24, 7.356], [1.999, 4.112, 7.492], [10.815, 11.514, 10.413], [10.715, 12.156, 1.489], [7.018, 13.607, 1.115], [12.3, 9.228, 8.347], [3.733, 13.509, 12.863], [1.128, 8.403, 5.824], [10.325, 6.807, 4.18], [7.691, 3.601, 0.079], [3.611, 2.403, 3.739]]}}, "run_times": ["a learned potential's quench at 0.5 K/ps in LAMMPS, 4 melts to a run, 4 runs (400 atoms): 5,437 to 5,522 s each on 4 vCPUs (AMD EPYC).", "a learned potential's quench of 6 small cells in LAMMPS (79 atoms): 312 s on 4 vCPUs (AMD EPYC).", "r²SCAN-D3 relaxation, 6 runs (79 to 83 atoms): 109 to 1,045 s each on 16 vCPUs (AMD EPYC, Intel Xeon).", "r²SCAN-D3 single point, 6 runs (79 to 83 atoms): 10 to 18 s each on 16 vCPUs (AMD EPYC).", "HSE06 single point, 6 runs (79 to 83 atoms): 34 to 174 s each on 16 vCPUs (AMD EPYC, Intel Xeon)."]}